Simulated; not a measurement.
{"series": "The size of Sr on a site of La in crystals with a gap, at the charge -1", "what_changes": "the host", "about": "These values are gathered from the members' own records, and the series may have further members that aren't given here. A pair of members is compared in the methods that have both. The methods disagree on it if two put it in opposite orders, each by more than any stated margin, and it's otherwise too close to tell if one is within that margin. Signs are counted likewise. A percentage is null where the mean size is within the margin. Agreement between methods doesn't show that they're right.", "quantities": [{"quantity": "the relaxation volume with the Fermi level tied to the valence band's edge, in Å³", "methods_and_checks": ["Plane-wave PAW DFT, from supercells' stresses, with each method on its own lattice. Against measurements, and as a share of their mean size, HSE06 missed the volumes of 12 dopants in Si, Ge, GaAs and diamond by 20% on average, the pressure shifts of 16 levels in Si, Ge, GaAs and InP by 19%, and the traceless dipoles of 6 defects in Si and diamond by 26%, with every clear sign right. Most of those levels' shifts are largely the band's own. No other host was checked, and so no oxide or nitride."], "members": [{"member": "hexagonal La2O3", "DD-r²SCAN": 1.7}, {"member": "rhombohedral LaAlO3", "HSE06": 0.3, "DD-r²SCAN": 0.1, "r²SCAN": 0.1, "HSEsol": 0.2}]}]}